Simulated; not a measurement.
{"formula": "Zr2NiRh5", "space_group": "Pbam", "property": "orbital make-up of the electronic states", "method": {"name": "r²SCAN, with Löwdin's projections of the states", "program": "our DFT code", "known_error": "In our tests on 61 crystals, our DFT code and VASP agreed within 0.05 eV on a centre and 1 point on a share nine times in ten, but another choice of orbitals often changes a share by 10 to 60% of itself, and typically moves a centre by 0.1 eV, or by 0.3 for an early metal's d and 0.7 for a metal's p."}, "notes": ["Our DFT code projects the states on free atoms' orbitals, made orthogonal by Löwdin's method, and our own script averages over energy, so counts and shares are approximate.", "A shell's centre is the mean energy of the middle 80% of its filled states, over all its element's atoms, and its marks are the means around their 10% and 90% points. Its count includes its share of the bonds, so a formally empty shell has one too.", "Energies are from the Fermi level, and states are counted down to −12 eV, or −17 for Zr 4d. A shell may have gaps between its marks, so its centre is a mean and needn't be a level. Weight in a distant band can pull a mark far out, and the centre too.", "Densities of states are of both spins, and are converged to about 5%, except beside narrow peaks and in dips. Those at the Fermi level are averaged over about 0.1 eV, so beside a steep edge they take in its tail.", "The rest of the states lies in shells that aren't named, such as most elements' outer s, or in no orbital, as between the atoms. Most metals' empty p shells aren't projected on, so their neighbours' counts and shares take in part of that weight."], "structure": {"cell": {"a": 5.502, "b": 10.99, "c": 3.922}, "sites": [["Zr", "4g", 0.243, 0.3745, 0], ["Ni", "2b", 0, 0, 0.5], ["Rh", "2d", 0, 0.5, 0.5], ["Rh", "4g", 0.2379, 0.1221, 0], ["Rh", "4h", 0.0096, 0.7512, 0.5]], "relaxed_in": "r²SCAN", "starting_structure": "a guess, made by putting other elements into another crystal's structure, and relaxing or resizing it with learned potentials"}, "values": {"filled_shells": {"Zr 4d": {"electrons_per_atom": 3.0, "centre_eV": -2.92, "lower_mark_eV": -4.8, "upper_mark_eV": -0.6}, "Ni 3d": {"electrons_per_atom": 8.8, "centre_eV": -1.7, "lower_mark_eV": -3.4, "upper_mark_eV": -0.7}, "Rh 4d": {"electrons_per_atom": 8.3, "centre_eV": -2.67, "lower_mark_eV": -4.6, "upper_mark_eV": -0.8}}, "states_at_the_fermi_level_per_eV_per_atom": 0.8, "mean_states_per_eV_per_atom_in_ranges_from_the_fermi_level": {"−1.5 to 0 eV": 1.36, "−0.3 to 0 eV": 0.85, "0 to 0.3 eV": 0.82, "0 to 1.5 eV": 0.4}, "shares_at_the_fermi_level_percent": {"Rh 4d": 56, "Zr 4d": 15, "Ni 3d": 13, "the rest": 16}, "states_at_the_fermi_level_per_eV_per_atom_of_its_element": {"Zr 4d": 0.47, "Ni 3d": 0.84, "Rh 4d": 0.72}}, "ground_state": {"method": "r²SCAN", "program": "our DFT code", "energy_above_hull_meV_per_atom": 6, "magnetic_order": "none"}, "notes_on_the_results": {"notes": ["Within 1.5 eV of the Fermi level the density of states, per eV and atom and averaged over about 0.1 eV, is highest (2.28) at −1.20 eV. Within 1.5 eV of the Fermi level it is lowest (0.033) at the upper end of that range."]}, "run_times": {"this_property": ["Our DFT code, r²SCAN single point with density of states (16 atoms, 252 k-points, 1,224-point k-mesh for the density of states): 59 s on 16 vCPUs (AMD EPYC)."]}}